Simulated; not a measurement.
{"formula": "FrRb2I3", "space_group": "P-3m1", "property": "Bader charges", "method": {"name": "r²SCAN+rVV10, with Bader's analysis of the density", "program": "our DFT code", "known_error": "In our tests on over 100 crystals, our DFT code's and VASP's mean charges of an element differed by 0.01 e in the median, and by about 0.3 e at most, in perchlorates, where our DFT code's match a calculation with all the electrons."}, "notes": ["A Bader charge is not an oxidation state: in a salt it's usually smaller, and in an alloy it also counts how the atoms share the space.", "Our own script averages the atoms' charges, and gives any maximum of the density on a bond between two like atoms of a non-metal or metalloid to those atoms.", "The values leave out spin–orbit coupling.", "The remaining notes are on the crystal's structure and ground state.", "Nearly all the compounds of Fr from which the hull is built are copies of like elements' compounds, so a missing competing phase is likelier than usual.", "The gap of a halide in r²SCAN+rVV10 is typically 25 to 35% too narrow, by our tests.", "With spin–orbit coupling a gap in r²SCAN+rVV10 is usually too narrow, so it needn't be nearer the real one than the gap without."], "structure": {"cell": {"a": 5.261, "c": 13.049}, "sites": [["Fr", "1a", 0, 0, 0], ["Rb", "2d", "1/3", "2/3", 0.3425], ["I", "1b", 0, 0, 0.5], ["I", "2d", "1/3", "2/3", 0.8146]], "relaxed_in": "r²SCAN+rVV10", "starting_structure": "a guess, made by putting other elements into another crystal's structure, with its cell estimated from like compounds, by learned potentials and a fit to DFT's volumes"}, "values": {"mean_charges_e": {"Fr": 0.81, "Rb": 0.83, "I": -0.82}, "mean_basin_volumes_Å3": {"Fr": 47.3, "Rb": 31.1, "I": 64.3}}, "ground_state": {"method": "r²SCAN+rVV10", "program": "our DFT code", "energy_above_hull_meV_per_atom": 21, "magnetic_order": "none"}, "notes_on_the_results": {"notes": ["The basins leave out 3% of the cell, where the density is under 0.001 electrons per bohr³."]}, "run_times": {"this_property": ["Our DFT code, r²SCAN+rVV10 single point with Bader charges (6 atoms, 144 k-points): 40 s on 4 vCPUs (Intel Xeon)."]}}